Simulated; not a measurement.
{"material": "R-3m Sb₂Te₂Se(0001) on P6₃mc BeO(11-20)", "family": "junctions of semiconductors and insulators", "design": {"substrate": "BeO", "film": "Sb2Te2Se", "fit": 1}, "method": "One abrupt interface between two stoichiometric slabs in vacuum, at 0 K, with the film strained to the substrate. Indices are on the axes of each space group's standard setting. Each crystal was relaxed beforehand in r²SCAN+rVV10 in VASP. The learned potential PET-MAD ranked its faces and endings, and with D3 chose the arrangement, and but for magnetic metals and some other magnets set the film's thinning and inner displacements and each slab's far face, which DFT holds as they are. r²SCAN+rVV10 in our DFT code (PAW, 480 eV, dipole correction) relaxed up to 6 Å on each side of the interface, and the same atoms of each slab alone, for up to three pairs of endings. The values are those of the pair with the highest work of separation less the cost of its two cuts, which is the potential's. Band edges are those of the unstrained bulk crystals in HSE06, plus any spin–orbit shift, lined up by the atoms' potentials in each slab's middle, and followed to the interface along any field there. The spin–orbit shifts of Sb₂Te₂Se are HSE06's own, on that build. They're how far the whole zone's edges move, against the mean potential, when the coupling is turned on.", "check_against_measurements": {"summary": "The valence offsets were compared with published measurements on 103 pairs, whatever face was measured, and the conduction offsets on 40, many of them derived from measured gaps. They were 0.91 and 0.93 eV off (root mean square). Half of the valence offsets were within 0.38 eV, but 19 missed by over 1 eV, and the worst by 3.9 eV. Sorted afterwards, those with a face that is said to be made neutral by a partly filled plane, or with a warning of a field, did no better than predicting no change, and those with a gap of over 6 eV were about 1.2 eV off. The work and the dipole are unchecked. About a fifth of the library was added after this comparison: most of its magnets, ordered alloys and semimetals, every crystal of over 24 atoms, and those with Pr, Nd or a noble gas.", "properties": {"valence offset": {"bar": "missed, with a mean error in a change of 0.92 eV, against a bar of 0.35 and 1.76 for predicting no change", "least_change_taken_as_resolved": "0.95 eV"}, "conduction offset": {"bar": "missed, with a mean error in a change of 0.70 eV, against a bar of 0.35 and 1.42 for predicting no change", "least_change_taken_as_resolved": "0.95 eV"}}}, "known_limit": "Our DFT code often warns that a k-mesh, which is shifted off Γ, lacks the crystal's symmetry. For 107 bulk crystals with that warning, the HSE06 gaps were within 0.1 eV of VASP's. Its effect on the slabs is untested.", "warnings": ["Nothing tests how far the two crystals would react in time, or whether this interface could be grown. Other faces, endings or oxygen contents can give very different values."], "caution": "Some of these results are doubtful; see the notes after them.", "substrate": {"formula": "BeO", "space_group": "P6_3mc", "lattice_lengths_A": [2.689, 2.689, 4.366], "face": "(11-20)", "cells_in_the_ending": 1, "outer_planes_before_relaxing": "Be₂O₂, Be₂O₂ at 1.3 Å, Be₂O₂ at 2.7 Å", "on_the_relaxed_bare_face": "each element's outermost atom lies at a depth of 0.0 Å for O and 0.2 Å for Be", "hse06_gap_eV": 9.59, "r2scan_rvv10_gap_without_spin_orbit_coupling_eV": 8.51, "spin_orbit_coupling_included": false, "bare_ionisation_energy_eV": 8.55, "bare_electron_affinity_eV": -1.05}, "film": {"formula": "Sb2Te2Se", "space_group": "R-3m", "lattice_lengths_A": [4.199, 4.199, 30.421], "face": "(0001)", "cells_in_the_ending": 1, "outer_planes_before_relaxing": "Te, Sb at 1.7 Å", "on_the_relaxed_bare_face": "each element's outermost atom lies at a depth of 0.0 Å for Te, 1.7 Å for Sb and 3.5 Å for Se", "note": "The lattice lengths are the unstrained crystal's, and the bare levels the strained film's.", "hse06_gap_eV": null, "r2scan_rvv10_gap_without_spin_orbit_coupling_eV": 0.17, "spin_orbit_coupling_included": true, "bare_ionisation_energy_eV": null, "bare_electron_affinity_eV": null}, "fit": "4 cells of Sb₂Te₂Se(0001) on 3 of BeO(11-20), with [1-210] along [0001], in 61.0 Å² and 204 atoms; the film is strained by +4.0% and −4.0% in the plane and +0.5% along its normal", "values": {"valence_offset_eV": null, "conduction_offset_eV": null, "work_of_separation_J_per_m2": 0.26, "shortest_distance_across_A": 3.29, "interface_dipole_eV": 0.16, "alignment": null}, "standard_errors": {}, "definitions": {"valence_offset_eV": "The film's valence edge less the substrate's.", "conduction_offset_eV": "The film's conduction edge less the substrate's.", "work_of_separation_J_per_m2": "The energy to part the interface into two relaxed slabs, with the film still strained.", "shortest_distance_across_A": "The shortest distance between an atom of the substrate and one of the film.", "interface_dipole_eV": "How far joining raises the film's levels against the substrate's, from where a common vacuum level puts them."}, "search": ["the learned potential PET-MAD, with D3's dispersion, relaxed 32 placings, and has a work of separation of 0.30 J/m² for this one", "BeO ends, before relaxing and in one cell of its face, in Be₂O₂, Be₂O₂ at 1.3 Å, Be₂O₂ at 2.7 Å", "Sb₂Te₂Se ends, before relaxing and in one cell of its face, in Te, Sb at 1.7 Å"], "other_endings": [], "bonding": "shortest distance across 3.29 Å (Te–O, the film's atom first); contacts within 1.17 times their covalent radii and 0.7 Å of both atoms' shortest: none", "structure": {"cell_A": [[4.366, 0.0, 0.0], [0.0, 13.971, 0.0], [0.0, 0.0, 60.48]], "symbols": "Be Be O O Be Be O O Be Be O O Be Be O O Be Be O O Be Be O O Be Be O O Be Be O O Be Be O O Be Be O O Be Be O O Be Be O O Be Be O O Be Be O O Be Be O O Be Be O O Be Be O O Be Be O O Be Be O O Be Be O O Be Be O O Be Be O O Be Be O O Be Be O O Be Be O O Be Be O O Be Be O O Be Be O O Be Be O O Be Be O O Be Be O O Be Be O O Be Be O O Be Be O O Be Be O O Be Be O O Te Sb Se Sb Te Te Sb Se Sb Te Te Sb Se Sb Te Te Sb Se Sb Te Te Sb Se Sb Te Te Sb Se Sb Te Te Sb Se Sb Te Te Sb Se Sb Te Te Sb Se Sb Te Te Sb Se Sb Te Te Sb Se Sb Te Te Sb Se Sb Te", "substrate_atoms": 144, "positions_from_the_learned_potential_A": [[4.26, 0.61, 7.78], [2.07, 4.05, 7.78], [2.76, 0.76, 7.6], [0.57, 3.9, 7.6], [0.0, 3.09, 8.86], [2.19, 1.57, 8.86], [2.72, 3.11, 8.9], [0.54, 1.55, 8.9], [4.36, 0.77, 10.27], [2.18, 3.89, 10.27], [2.72, 0.78, 10.25], [0.53, 3.88, 10.25], [4.37, 3.1, 11.59], [2.18, 1.55, 11.59], [2.72, 3.1, 11.59], [0.53, 1.55, 11.59], [4.37, 0.78, 12.94], [2.18, 3.88, 12.94], [2.72, 0.78, 12.94], [0.53, 3.88, 12.94], [4.37, 3.1, 14.28], [2.18, 1.55, 14.28], [2.72, 3.1, 14.28], [0.53, 1.55, 14.28], [4.37, 0.78, 15.62], [2.18, 3.88, 15.62], [2.72, 0.78, 15.62], [0.53, 3.88, 15.62], [4.37, 3.1, 16.97], [2.18, 1.55, 16.97], [2.72, 3.1, 16.97], [0.53, 1.55, 16.97], [4.37, 0.77, 18.31], [2.18, 3.88, 18.3], [2.72, 0.77, 18.31], [0.54, 3.88, 18.31], [4.36, 3.1, 19.62], [2.18, 1.55, 19.62], [2.72, 3.1, 19.64], [0.54, 1.55, 19.65], [0.0, 0.76, 21.04], [2.18, 3.9, 21.02], [2.72, 0.78, 21.01], [0.54, 3.88, 21.0], [4.26, 2.93, 22.09], [2.07, 1.73, 22.09], [2.75, 3.08, 22.29], [0.57, 1.58, 22.31], [4.26, 5.27, 7.78], [2.07, 8.71, 7.78], [2.76, 5.41, 7.6], [0.57, 8.56, 7.6], [0.0, 7.75, 8.86], [2.19, 6.23, 8.86], [2.72, 7.77, 8.9], [0.54, 6.21, 8.9], [4.36, 5.43, 10.27], [2.18, 8.54, 10.27], [2.72, 5.44, 10.25], [0.53, 8.53, 10.25], [4.37, 7.76, 11.59], [2.18, 6.21, 11.59], [2.72, 7.76, 11.59], [0.53, 6.21, 11.59], [4.37, 5.43, 12.94], [2.18, 8.54, 12.94], [2.72, 5.43, 12.94], [0.53, 8.54, 12.94], [4.37, 7.76, 14.28], [2.18, 6.21, 14.28], [2.72, 7.76, 14.28], [0.53, 6.21, 14.28], [4.37, 5.43, 15.62], [2.18, 8.54, 15.62], [2.72, 5.43, 15.62], [0.53, 8.54, 15.62], [4.37, 7.76, 16.97], [2.18, 6.21, 16.97], [2.72, 7.76, 16.97], [0.53, 6.21, 16.97], [4.37, 5.43, 18.3], [2.18, 8.54, 18.31], [2.72, 5.43, 18.31], [0.54, 8.54, 18.31], [4.36, 7.76, 19.62], [2.18, 6.22, 19.62], [2.72, 7.77, 19.65], [0.54, 6.21, 19.64], [0.0, 5.42, 21.02], [2.19, 8.56, 21.04], [2.72, 5.43, 21.0], [0.54, 8.54, 21.01], [4.25, 7.59, 22.09], [2.07, 6.38, 22.09], [2.75, 7.74, 22.31], [0.57, 6.23, 22.29], [4.26, 9.92, 7.78], [2.07, 13.37, 7.78], [2.76, 10.07, 7.6], [0.57, 13.22, 7.6], [0.0, 12.4, 8.86], [2.19, 10.88, 8.86], [2.72, 12.42, 8.9], [0.54, 10.87, 8.9], [4.36, 10.09, 10.27], [2.18, 13.2, 10.27], [2.72, 10.09, 10.25], [0.53, 13.19, 10.25], [4.37, 12.42, 11.59], [2.18, 10.87, 11.59], [2.72, 12.42, 11.59], [0.53, 10.87, 11.59], [4.37, 10.09, 12.94], [2.18, 13.19, 12.94], [2.72, 10.09, 12.94], [0.53, 13.19, 12.94], [4.37, 12.42, 14.28], [2.18, 10.87, 14.28], [2.72, 12.42, 14.28], [0.53, 10.87, 14.28], [4.37, 10.09, 15.62], [2.18, 13.19, 15.62], [2.72, 10.09, 15.62], [0.53, 13.19, 15.62], [4.37, 12.42, 16.97], [2.18, 10.87, 16.97], [2.72, 12.42, 16.97], [0.53, 10.87, 16.97], [4.37, 10.09, 18.31], [2.18, 13.19, 18.31], [2.72, 10.09, 18.31], [0.54, 13.19, 18.31], [4.36, 12.41, 19.63], [2.18, 10.87, 19.63], [2.72, 12.42, 19.66], [0.54, 10.86, 19.66], [0.0, 10.07, 21.04], [2.19, 13.21, 21.04], [2.72, 10.09, 21.01], [0.54, 13.19, 21.01], [4.26, 12.25, 22.12], [2.08, 11.04, 22.11], [2.76, 12.4, 22.32], [0.58, 10.89, 22.31], [1.11, 1.35, 52.88], [1.11, 3.75, 51.16], [3.3, 2.65, 49.36], [1.11, 1.59, 47.56], [1.12, 3.97, 45.83], [3.29, 2.66, 42.67], [3.29, 5.03, 40.94], [1.11, 3.9, 39.15], [3.3, 2.76, 37.37], [3.3, 5.14, 35.64], [1.11, 3.82, 32.48], [3.29, 2.71, 30.75], [3.31, 5.15, 28.99], [1.11, 4.03, 27.21], [3.31, 2.96, 25.5], [3.3, 11.83, 52.88], [3.3, 0.26, 51.16], [1.12, 13.13, 49.36], [3.3, 12.07, 47.56], [3.3, 0.48, 45.83], [1.11, 13.13, 42.67], [1.11, 1.54, 40.94], [3.3, 0.4, 39.15], [1.11, 13.24, 37.37], [1.12, 1.64, 35.64], [3.29, 0.33, 32.48], [1.11, 13.18, 30.75], [1.09, 1.62, 28.96], [3.33, 0.53, 27.13], [1.1, 13.43, 25.4], [1.11, 8.34, 52.88], [1.11, 10.74, 51.16], [3.3, 9.64, 49.36], [1.11, 8.58, 47.56], [1.12, 10.96, 45.83], [3.29, 9.64, 42.67], [3.29, 12.02, 40.94], [1.11, 10.88, 39.15], [3.3, 9.74, 37.37], [3.3, 12.12, 35.64], [1.11, 10.81, 32.48], [3.29, 9.69, 30.75], [3.29, 12.1, 28.96], [1.11, 11.03, 27.1], [3.28, 9.91, 25.41], [3.3, 4.84, 52.88], [3.3, 7.24, 51.16], [1.12, 6.15, 49.36], [3.3, 5.09, 47.56], [3.3, 7.47, 45.83], [1.11, 6.15, 42.67], [1.11, 8.53, 40.94], [3.3, 7.39, 39.15], [1.11, 6.25, 37.37], [1.12, 8.63, 35.64], [3.29, 7.31, 32.48], [1.11, 6.2, 30.75], [1.14, 8.64, 28.98], [3.27, 7.55, 27.18], [1.12, 6.43, 25.51]], "relaxed_positions_A": [[4.26, 0.61, 7.78], [2.07, 4.05, 7.78], [2.76, 0.76, 7.6], [0.57, 3.9, 7.6], [0.0, 3.09, 8.86], [2.19, 1.57, 8.86], [2.72, 3.11, 8.9], [0.54, 1.55, 8.9], [4.36, 0.77, 10.27], [2.18, 3.89, 10.27], [2.72, 0.78, 10.25], [0.53, 3.88, 10.25], [4.37, 3.1, 11.59], [2.18, 1.55, 11.59], [2.72, 3.1, 11.59], [0.53, 1.55, 11.59], [4.37, 0.78, 12.94], [2.18, 3.88, 12.94], [2.72, 0.78, 12.94], [0.53, 3.88, 12.94], [4.37, 3.1, 14.28], [2.18, 1.55, 14.28], [2.72, 3.1, 14.28], [0.53, 1.55, 14.28], [4.37, 0.78, 15.62], [2.18, 3.88, 15.62], [2.72, 0.78, 15.62], [0.53, 3.88, 15.62], [4.37, 3.1, 16.97], [2.18, 1.55, 16.97], [2.72, 3.1, 16.97], [0.53, 1.55, 16.97], [4.37, 0.77, 18.32], [2.18, 3.88, 18.31], [2.72, 0.77, 18.31], [0.53, 3.88, 18.31], [4.36, 3.1, 19.63], [2.18, 1.55, 19.64], [2.71, 3.11, 19.65], [0.53, 1.54, 19.66], [0.0, 0.76, 21.06], [2.18, 3.9, 21.03], [2.72, 0.78, 21.02], [0.53, 3.88, 21.01], [4.25, 2.95, 22.13], [2.07, 1.72, 22.13], [2.74, 3.08, 22.29], [0.56, 1.58, 22.32], [4.26, 5.27, 7.78], [2.07, 8.71, 7.78], [2.76, 5.41, 7.6], [0.57, 8.56, 7.6], [0.0, 7.75, 8.86], [2.19, 6.23, 8.86], [2.72, 7.77, 8.9], [0.54, 6.21, 8.9], [4.36, 5.43, 10.27], [2.18, 8.54, 10.27], [2.72, 5.44, 10.25], [0.53, 8.53, 10.25], [4.37, 7.76, 11.59], [2.18, 6.21, 11.59], [2.72, 7.76, 11.59], [0.53, 6.21, 11.59], [4.37, 5.43, 12.94], [2.18, 8.54, 12.94], [2.72, 5.43, 12.94], [0.53, 8.54, 12.94], [4.37, 7.76, 14.28], [2.18, 6.21, 14.28], [2.72, 7.76, 14.28], [0.53, 6.21, 14.28], [4.37, 5.43, 15.62], [2.18, 8.54, 15.62], [2.72, 5.43, 15.62], [0.53, 8.54, 15.62], [4.37, 7.76, 16.97], [2.18, 6.21, 16.97], [2.72, 7.76, 16.97], [0.53, 6.21, 16.97], [4.36, 5.43, 18.31], [2.18, 8.54, 18.32], [2.72, 5.43, 18.31], [0.53, 8.54, 18.31], [4.36, 7.76, 19.64], [2.18, 6.21, 19.63], [2.71, 7.77, 19.66], [0.53, 6.21, 19.65], [-0.0, 5.42, 21.03], [2.18, 8.55, 21.06], [2.71, 5.43, 21.01], [0.53, 8.54, 21.02], [4.25, 7.6, 22.13], [2.07, 6.37, 22.13], [2.75, 7.73, 22.32], [0.56, 6.23, 22.29], [4.26, 9.92, 7.78], [2.07, 13.37, 7.78], [2.76, 10.07, 7.6], [0.57, 13.22, 7.6], [0.0, 12.4, 8.86], [2.19, 10.88, 8.86], [2.72, 12.42, 8.9], [0.54, 10.87, 8.9], [4.36, 10.09, 10.27], [2.18, 13.2, 10.27], [2.72, 10.09, 10.25], [0.53, 13.19, 10.25], [4.37, 12.42, 11.59], [2.18, 10.87, 11.59], [2.72, 12.42, 11.59], [0.53, 10.87, 11.59], [4.37, 10.09, 12.94], [2.18, 13.19, 12.94], [2.72, 10.09, 12.94], [0.53, 13.19, 12.94], [4.37, 12.42, 14.28], [2.18, 10.87, 14.28], [2.72, 12.42, 14.28], [0.53, 10.87, 14.28], [4.37, 10.09, 15.62], [2.18, 13.19, 15.62], [2.72, 10.09, 15.62], [0.53, 13.19, 15.62], [4.37, 12.42, 16.97], [2.18, 10.87, 16.97], [2.72, 12.42, 16.97], [0.53, 10.87, 16.97], [4.37, 10.09, 18.32], [2.18, 13.19, 18.32], [2.72, 10.09, 18.32], [0.53, 13.19, 18.32], [4.37, 12.42, 19.65], [2.18, 10.87, 19.65], [2.72, 12.42, 19.66], [0.53, 10.86, 19.66], [0.01, 10.08, 21.06], [2.19, 13.21, 21.06], [2.72, 10.09, 21.03], [0.54, 13.19, 21.03], [4.27, 12.26, 22.16], [2.08, 11.02, 22.16], [2.76, 12.39, 22.33], [0.58, 10.89, 22.32], [1.13, 1.36, 52.9], [1.13, 3.76, 51.18], [3.32, 2.67, 49.38], [1.13, 1.6, 47.58], [1.13, 3.98, 45.85], [3.31, 2.67, 42.7], [3.31, 5.04, 40.97], [1.13, 3.91, 39.18], [3.31, 2.77, 37.39], [3.32, 5.15, 35.66], [1.13, 3.83, 32.51], [3.31, 2.72, 30.77], [3.32, 5.15, 29.01], [1.13, 4.05, 27.26], [3.33, 2.96, 25.52], [3.31, 11.84, 52.9], [3.31, 0.27, 51.18], [1.14, 13.14, 49.38], [3.31, 12.08, 47.58], [3.32, 0.49, 45.85], [1.13, 13.15, 42.7], [1.13, 1.55, 40.97], [3.31, 0.41, 39.18], [1.13, 13.25, 37.39], [1.13, 1.66, 35.66], [3.31, 0.34, 32.51], [1.13, 13.19, 30.77], [1.1, 1.62, 28.98], [3.36, 0.54, 27.18], [1.11, 13.43, 25.42], [1.13, 8.35, 52.9], [1.13, 10.75, 51.18], [3.32, 9.65, 49.38], [1.13, 8.59, 47.58], [1.13, 10.97, 45.85], [3.31, 9.65, 42.7], [3.31, 12.03, 40.97], [1.13, 10.89, 39.18], [3.31, 9.75, 37.39], [3.32, 12.13, 35.66], [1.13, 10.82, 32.51], [3.31, 9.7, 30.77], [3.3, 12.11, 28.97], [1.12, 11.04, 27.14], [3.29, 9.9, 25.43], [3.31, 4.86, 52.9], [3.31, 7.25, 51.18], [1.14, 6.16, 49.38], [3.31, 5.1, 47.58], [3.32, 7.48, 45.85], [1.13, 6.16, 42.7], [1.13, 8.54, 40.97], [3.31, 7.4, 39.18], [1.13, 6.26, 37.39], [1.13, 8.64, 35.66], [3.31, 7.32, 32.51], [1.13, 6.21, 30.77], [1.15, 8.64, 29.0], [3.27, 7.55, 27.23], [1.14, 6.43, 25.53]], "largest_force_eV_per_A": 0.069}, "notes_on_the_results": {"warnings": ["Over the whole zone, and with spin–orbit coupling, HSE06 leaves Sb₂Te₂Se next to no gap, so it has no band edges to line up."], "why_null": "Values of hse06_gap_eV, bare_ionisation_energy_eV, bare_electron_affinity_eV, valence_offset_eV, conduction_offset_eV and alignment that aren't known to be sound are left out."}, "run_times": ["structure search with the learned potential PET-MAD and D3 (204 atoms): 383 s on 16 vCPUs (AMD EPYC).", "r²SCAN+rVV10 potentials and edges of a bulk crystal in our DFT code, 2 runs (4 to 5 atoms): 3 to 9 s each on 16 vCPUs (AMD EPYC).", "HSE06 band edges of a bulk crystal in our DFT code, 2 runs (4 to 5 atoms): 4 to 10 s each on 16 vCPUs (AMD EPYC).", "r²SCAN+rVV10 relaxation of a slab in our DFT code, 3 runs (60 to 204 atoms): 67 to 923 s each on 16 vCPUs (AMD EPYC, Intel Xeon).", "r²SCAN+rVV10 single point of a slab in our DFT code, 3 runs (60 to 204 atoms): 37 to 343 s each on 16 vCPUs (AMD EPYC, Intel Xeon).", "HSE06 band edges of BeO, at listed points and over the zone, in our DFT code (4 atoms): 6 s on 16 vCPUs (AMD EPYC).", "HSE06 band edges of Sb₂Te₂Se, at listed points and over the zone, in our DFT code (5 atoms): 17 s on 16 vCPUs (AMD EPYC).", "HSE06 band edges of Sb₂Te₂Se over the zone, without and with spin–orbit coupling, each started from r²SCAN, in our DFT code (5 atoms): 66 s on 16 vCPUs (Intel Xeon)."]}